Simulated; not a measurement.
{"material": "Pm-3m LaPb₃(110) on F-43m YNiSb(110)", "family": "metals on semiconductors and insulators", "design": {"substrate": "YNiSb", "film": "LaPb3", "fit": 1}, "method": "One abrupt interface between two stoichiometric slabs in vacuum, at 0 K, with the film strained to the substrate. Indices are on the axes of each space group's standard setting. Each crystal was relaxed beforehand in r²SCAN+rVV10 in VASP. The learned potential PET-MAD ranked its faces and endings, and with D3 chose the arrangement, and but for magnetic metals and some other magnets set the film's thinning and inner displacements and each slab's far face, which DFT holds as they are. r²SCAN+rVV10 in our DFT code (PAW, 480 eV, dipole correction) relaxed up to 6 Å on each side of the interface, and the same atoms of each slab alone, for up to three pairs of endings. The values are those of the pair with the highest work of separation less the cost of its two cuts, which is the potential's less what the bare slabs gain in DFT. Band edges are those of the unstrained bulk crystals in HSE06, plus any spin–orbit shift from r²SCAN in VASP, lined up by the atoms' potentials in each slab's middle, and followed to the interface along any field there.", "check_against_measurements": {"summary": "The barriers were compared with published measurements on 249 pairs, whatever face was measured and with a pair's two barriers related by its measured gap, and were 0.45 eV off for electrons and 0.53 for holes (root mean square), with the largest misses on wide gaps. Their differences between two substrates under one metal beat predicting none, though for electrons only narrowly without the gaps of over 5 eV, but those between two metals on one substrate didn't: they were 0.44 eV off against 0.38, though 70% of those measured at 0.2 eV or more had the right sign. The works were compared with those of 62 pairs, mostly from liquid drops on ceramics or glass and then raised by 28% (the median by which the solid metals' calculated surface energies exceed their liquids' measured surface tensions), and were 0.76 J/m² too high on average, most of all on nitrides, SiC and diamond, and their differences were worse than predicting none (1.04 against 0.54 J/m²). The dipole is unchecked. Where two metals' barriers were calculated to differ by 0.65 eV or more, the measured difference was typically a third of that, so a ranking of metals is the calculation's, and may not hold in real contacts. The 25 electron barriers that were calculated at 0.6 eV or less, with 1.5 eV or more for holes, were 0.5 eV too low on average. About a fifth of the library was added after this comparison: most of its magnets, ordered alloys and semimetals, every crystal of over 24 atoms, and those with Pr, Nd or a noble gas. Eleven electron barriers with those metals, seven of them Cr's, were then 0.77 eV off, or 0.43 without Cr on BN, which was 2.2 eV too low. Three more were stopped unfinished.", "properties": {"electron barrier": {"bar": "missed, with an error in a change of substrate of 0.63 eV, against a bar of 0.40 and 1.31 for predicting no change", "least_change_taken_as_resolved": "0.65 eV"}, "hole barrier": {"bar": "missed, with an error in a change of substrate of 0.80 eV, against a bar of 0.40 and 1.71 for predicting no change", "least_change_taken_as_resolved": "0.8 eV"}}, "failed": {"a barrier's change between two metals on one substrate": "an error of 0.44 eV, against a bar of 0.40 and 0.38 for predicting no change", "work of separation": "an error in a change of 1.04 J/m², against a bar of 0.45 and 0.54 for predicting no change"}}, "known_limit": "Against measurements of liquid metals on crystals with a gap, this method's works of separation did worse than predicting no change. They are those of ideal, clean faces, and can be many times the measured ones, above all on diamond, SiC and nitrides. Our DFT code often warns that a k-mesh, which is shifted off Γ, lacks the crystal's symmetry. For 107 bulk crystals with that warning, the HSE06 gaps were within 0.1 eV of VASP's. Its effect on the slabs is untested.", "warnings": ["Nothing tests how far the two crystals would react in time, or whether this interface could be grown. Other faces, endings or oxygen contents can give very different values."], "caution": "Some of these results are doubtful; see the notes after them.", "substrate": {"formula": "YNiSb", "space_group": "F-43m", "lattice_lengths_A": [6.312, 6.312, 6.312], "face": "(110)", "cells_in_the_ending": 1, "outer_planes_before_relaxing": "YNiSb, YNiSb at 2.2 Å", "on_the_relaxed_bare_face": "each element's outermost atom lies at a depth of 0.0 Å for Sb, 0.1 Å for Y and 0.3 Å for Ni", "hse06_gap_eV": 0.4, "r2scan_rvv10_gap_without_spin_orbit_coupling_eV": 0.4, "spin_orbit_coupling_included": true, "bare_ionisation_energy_eV": 3.8, "bare_electron_affinity_eV": 3.4}, "film": {"formula": "LaPb3", "space_group": "Pm-3m", "lattice_lengths_A": [4.921, 4.921, 4.921], "face": "(110)", "cells_in_the_ending": 1, "outer_planes_before_relaxing": "Pb, LaPb at 1.7 Å (the cut goes through a plane of Pb₂, and leaves it partly filled, with Pb)", "on_the_relaxed_bare_face": "each element's outermost atom lies at a depth of 0.0 Å for Pb and 1.5 Å for La", "note": "The lattice lengths are the unstrained crystal's, and the bare levels the strained film's.", "bare_work_function_eV": 3.93}, "fit": "3 cells of LaPb₃(110) on 4 of YNiSb(110), with [1-11] along [1-10], in 112.7 Å² and 168 atoms; the film is strained by +4.7% and +4.7% in the plane and −3.0% along its normal", "values": {"electron_barrier_eV": 0.18, "hole_barrier_eV": 0.22, "work_of_separation_J_per_m2": 1.42, "shortest_distance_across_A": 2.57, "interface_dipole_eV": 0.35}, "standard_errors": {"work_of_separation_J_per_m2": 0.03, "electron_barrier_eV": 0.02, "hole_barrier_eV": 0.02, "interface_dipole_eV": 0.37, "shortest_distance_across_A": 0.07}, "definitions": {"electron_barrier_eV": "The substrate's conduction edge less the Fermi level.", "hole_barrier_eV": "The Fermi level less the substrate's valence edge.", "work_of_separation_J_per_m2": "The energy to part the interface into two relaxed slabs, with the film still strained.", "shortest_distance_across_A": "The shortest distance between an atom of the substrate and one of the film.", "interface_dipole_eV": "How far joining raises the film's levels against the substrate's, from where a common vacuum level puts them.", "standard_errors": "Rough allowances for tied endings, a field in a slab, charge in r²SCAN's bands or a semimetal's gap on the k-mesh. They aren't statistical, and leave out the method's own error."}, "search": ["the learned potential PET-MAD, with D3's dispersion, relaxed 32 placings of 3 pairs of endings, and has a work of separation of 1.45 J/m² for this one", "YNiSb ends, before relaxing and in one cell of its face, in YNiSb, YNiSb at 2.2 Å", "LaPb₃ ends, before relaxing and in one cell of its face, in Pb, LaPb at 1.7 Å (the cut goes through a plane of Pb₂, and leaves it partly filled, with Pb)"], "other_endings": ["in the same DFT with LaPb₃ ending in LaPb, Pb₂ at 1.7 Å, which ranks 0.01 J/m² behind: electron barrier 0.23 eV, hole barrier 0.17 eV, dipole −0.39 eV and work of separation 1.37 J/m², with a bare work function of 3.24 eV for LaPb₃ and Pb–Ni nearest across (its joined cell's furthest atom, of Pb, moved 1.14 Å)", "in the same DFT with LaPb₃ ending in Pb₂, LaPb at 1.7 Å, which ranks 0.07 J/m² behind: electron barrier 0.22 eV, hole barrier 0.18 eV, dipole +0.29 eV and work of separation 1.30 J/m², with a bare work function of 3.91 eV for LaPb₃ and Pb–Ni nearest across (its joined cell's furthest atom, of La, moved 1.45 Å; less sure, for a rearranged joined cell)", "another pair of endings ties with the first, in this ranking or in the potential's alone, so its values could have come first"], "bonding": "shortest distance across 2.57 Å (Pb–Ni, the film's atom first); contacts within 1.17 times their covalent radii and 0.7 Å of both atoms' shortest: Pb–Ni 3.5 per nm² at 2.57–2.73 Å, La–Ni 0.9 per nm² at 2.97 Å, Pb–Sb 2.7 per nm² at 3.03–3.29 Å, Pb–Y 5.3 per nm² at 3.15–3.36 Å, La–Sb 1.8 per nm² at 3.23–3.41 Å", "structure": {"cell_A": [[8.927, 0.0, 0.0], [0.0, 12.624, 0.0], [0.0, 0.0, 48.0]], "symbols": "Y Ni Sb Y Ni Sb Y Ni Sb Y Ni Sb Y Ni Sb Y Ni Sb Y Ni Sb Y Ni Sb Y Ni Sb Y Ni Sb Y Ni Sb Y Ni Sb Y Ni Sb Y Ni Sb Y Ni Sb Y Ni Sb Y Ni Sb Y Ni Sb Y Ni Sb Y Ni Sb Y Ni Sb Y Ni Sb Y Ni Sb Y Ni Sb Y Ni Sb Y Ni Sb Y Ni Sb Y Ni Sb Y Ni Sb Y Ni Sb Y Ni Sb Y Ni Sb Y Ni Sb Y Ni Sb Y Ni Sb Y Ni Sb Y Ni Sb Y Ni Sb Y Ni Sb Y Ni Sb Pb La Pb Pb Pb La Pb Pb Pb La Pb Pb Pb La Pb Pb Pb La Pb Pb Pb La Pb Pb Pb La Pb Pb Pb La Pb Pb Pb La Pb Pb Pb La Pb Pb Pb La Pb Pb Pb La Pb Pb", "substrate_atoms": 120, "positions_from_the_learned_potential_A": [[2.23, 3.2, 6.69], [8.92, 1.51, 6.89], [2.23, 0.06, 6.63], [0.0, 12.62, 8.94], [2.23, 4.71, 8.94], [8.92, 3.17, 8.92], [2.23, 3.16, 11.17], [0.0, 1.58, 11.17], [2.23, 0.0, 11.17], [0.0, 0.0, 13.4], [2.23, 4.73, 13.4], [0.0, 3.16, 13.4], [2.23, 3.16, 15.63], [0.0, 1.58, 15.63], [2.23, 0.0, 15.63], [0.0, 0.0, 17.86], [2.23, 4.73, 17.86], [0.0, 3.16, 17.86], [2.23, 3.16, 20.1], [0.0, 1.58, 20.1], [2.23, 0.0, 20.1], [0.02, 0.0, 22.32], [2.23, 4.73, 22.31], [8.92, 3.15, 22.33], [2.27, 3.12, 24.53], [8.91, 1.57, 24.56], [2.23, 12.61, 24.63], [8.77, 12.61, 26.85], [2.24, 4.66, 26.64], [8.89, 3.27, 26.66], [2.23, 9.51, 6.69], [8.92, 7.82, 6.89], [2.23, 6.38, 6.63], [0.0, 6.31, 8.94], [2.23, 11.02, 8.94], [8.92, 9.48, 8.92], [2.23, 9.47, 11.17], [0.0, 7.89, 11.17], [2.23, 6.31, 11.17], [0.0, 6.31, 13.4], [2.23, 11.05, 13.4], [0.0, 9.47, 13.4], [2.23, 9.47, 15.63], [0.0, 7.89, 15.63], [2.23, 6.31, 15.63], [0.0, 6.31, 17.86], [2.23, 11.05, 17.86], [0.0, 9.47, 17.86], [2.23, 9.47, 20.1], [0.0, 7.89, 20.1], [2.23, 6.31, 20.1], [8.92, 6.3, 22.32], [2.24, 11.06, 22.3], [8.91, 9.46, 22.31], [2.25, 9.43, 24.45], [8.91, 7.87, 24.51], [2.24, 6.29, 24.55], [0.05, 6.38, 26.8], [2.2, 10.99, 26.65], [0.09, 9.49, 26.66], [6.69, 3.2, 6.69], [4.46, 1.51, 6.89], [6.7, 0.06, 6.63], [4.46, 12.62, 8.94], [6.69, 4.71, 8.94], [4.46, 3.17, 8.92], [6.69, 3.16, 11.17], [4.46, 1.58, 11.17], [6.69, 0.0, 11.17], [4.46, 0.0, 13.4], [6.69, 4.73, 13.4], [4.46, 3.16, 13.4], [6.69, 3.16, 15.63], [4.46, 1.58, 15.63], [6.69, 0.0, 15.63], [4.46, 0.0, 17.86], [6.69, 4.73, 17.86], [4.46, 3.16, 17.86], [6.69, 3.16, 20.1], [4.46, 1.58, 20.1], [6.69, 0.0, 20.1], [4.45, 12.62, 22.33], [6.69, 4.74, 22.32], [4.46, 3.16, 22.31], [6.65, 3.2, 24.56], [4.48, 1.55, 24.56], [6.71, 0.05, 24.49], [4.64, 12.6, 26.82], [6.7, 4.79, 26.79], [4.49, 3.19, 26.92], [6.69, 9.51, 6.69], [4.46, 7.82, 6.89], [6.7, 6.38, 6.63], [4.46, 6.31, 8.94], [6.69, 11.02, 8.94], [4.46, 9.48, 8.92], [6.69, 9.47, 11.17], [4.46, 7.89, 11.17], [6.69, 6.31, 11.17], [4.46, 6.31, 13.4], [6.69, 11.05, 13.4], [4.46, 9.47, 13.4], [6.69, 9.47, 15.63], [4.46, 7.89, 15.63], [6.69, 6.31, 15.63], [4.46, 6.31, 17.86], [6.69, 11.05, 17.86], [4.46, 9.47, 17.86], [6.69, 9.47, 20.1], [4.46, 7.89, 20.1], [6.69, 6.31, 20.1], [4.47, 6.31, 22.32], [6.7, 11.06, 22.32], [4.49, 9.46, 22.31], [6.69, 9.52, 24.59], [4.48, 7.88, 24.55], [6.68, 6.35, 24.58], [4.38, 6.34, 26.87], [6.73, 10.58, 27.27], [4.38, 9.52, 26.71], [0.89, 6.48, 41.37], [0.76, 3.43, 39.77], [6.84, 5.43, 40.25], [3.7, 4.5, 38.3], [0.58, 6.71, 38.28], [6.68, 5.54, 36.56], [0.78, 3.43, 36.52], [0.74, 6.6, 34.9], [3.72, 4.5, 34.9], [0.92, 3.39, 33.06], [6.79, 5.51, 33.16], [3.88, 4.91, 31.55], [0.56, 6.68, 31.55], [6.88, 5.05, 29.67], [0.21, 2.1, 29.46], [1.71, 4.87, 29.21], [3.87, 10.69, 41.37], [3.73, 7.64, 39.77], [0.89, 9.64, 40.25], [6.68, 8.71, 38.3], [3.56, 10.92, 38.28], [0.73, 9.75, 36.56], [3.75, 7.64, 36.52], [3.72, 10.81, 34.9], [6.69, 8.7, 34.9], [3.62, 7.79, 33.24], [0.7, 9.72, 33.23], [6.54, 8.59, 31.6], [3.78, 10.84, 31.36], [0.39, 9.68, 29.87], [3.62, 7.63, 29.82], [6.62, 8.17, 28.5], [6.85, 2.27, 41.37], [6.71, 11.85, 39.77], [3.86, 1.22, 40.25], [0.73, 0.29, 38.3], [6.54, 2.51, 38.28], [3.71, 1.34, 36.56], [6.73, 11.85, 36.52], [6.69, 2.39, 34.9], [0.74, 0.29, 34.9], [6.65, 11.88, 33.09], [3.72, 1.23, 33.27], [0.88, 0.03, 31.71], [6.81, 2.35, 31.64], [3.9, 1.99, 30.1], [6.6, 12.02, 29.55], [2.31, 12.19, 28.9]], "relaxed_positions_A": [[2.23, 3.2, 6.69], [8.92, 1.51, 6.89], [2.23, 0.06, 6.63], [0.0, 12.62, 8.94], [2.23, 4.71, 8.94], [8.92, 3.17, 8.92], [2.23, 3.16, 11.17], [0.0, 1.58, 11.17], [2.23, 0.0, 11.17], [0.0, 0.0, 13.4], [2.23, 4.73, 13.4], [0.0, 3.16, 13.4], [2.23, 3.16, 15.63], [0.0, 1.58, 15.63], [2.23, 0.0, 15.63], [0.0, 0.0, 17.86], [2.23, 4.73, 17.86], [0.0, 3.16, 17.86], [2.23, 3.16, 20.1], [0.0, 1.58, 20.1], [2.23, 0.0, 20.1], [0.02, 0.0, 22.33], [2.23, 4.73, 22.32], [8.92, 3.16, 22.34], [2.27, 3.12, 24.54], [8.9, 1.57, 24.57], [2.21, 12.62, 24.64], [8.73, 12.58, 26.86], [2.21, 4.67, 26.65], [8.87, 3.27, 26.63], [2.23, 9.51, 6.69], [8.92, 7.82, 6.89], [2.23, 6.38, 6.63], [0.0, 6.31, 8.94], [2.23, 11.02, 8.94], [8.92, 9.48, 8.92], [2.23, 9.47, 11.17], [0.0, 7.89, 11.17], [2.23, 6.31, 11.17], [0.0, 6.31, 13.4], [2.23, 11.05, 13.4], [0.0, 9.47, 13.4], [2.23, 9.47, 15.63], [0.0, 7.89, 15.63], [2.23, 6.31, 15.63], [0.0, 6.31, 17.86], [2.23, 11.05, 17.86], [0.0, 9.47, 17.86], [2.23, 9.47, 20.1], [0.0, 7.89, 20.1], [2.23, 6.31, 20.1], [8.92, 6.31, 22.33], [2.23, 11.06, 22.31], [8.9, 9.47, 22.32], [2.25, 9.44, 24.46], [8.91, 7.88, 24.53], [2.23, 6.3, 24.55], [0.06, 6.37, 26.82], [2.18, 11.02, 26.67], [0.11, 9.46, 26.68], [6.69, 3.2, 6.69], [4.46, 1.51, 6.89], [6.7, 0.06, 6.63], [4.46, 12.62, 8.94], [6.69, 4.71, 8.94], [4.46, 3.17, 8.92], [6.69, 3.16, 11.17], [4.46, 1.58, 11.17], [6.69, 0.0, 11.17], [4.46, 0.0, 13.4], [6.69, 4.73, 13.4], [4.46, 3.16, 13.4], [6.69, 3.16, 15.63], [4.46, 1.58, 15.63], [6.69, 0.0, 15.63], [4.46, 0.0, 17.86], [6.69, 4.73, 17.86], [4.46, 3.16, 17.86], [6.69, 3.16, 20.1], [4.46, 1.58, 20.1], [6.69, 0.0, 20.1], [4.44, 12.62, 22.34], [6.69, 4.74, 22.32], [4.46, 3.16, 22.31], [6.62, 3.21, 24.56], [4.47, 1.53, 24.58], [6.7, 0.08, 24.48], [4.63, 12.59, 26.84], [6.69, 4.79, 26.78], [4.48, 3.16, 26.91], [6.69, 9.51, 6.69], [4.46, 7.82, 6.89], [6.7, 6.38, 6.63], [4.46, 6.31, 8.94], [6.69, 11.02, 8.94], [4.46, 9.48, 8.92], [6.69, 9.47, 11.17], [4.46, 7.89, 11.17], [6.69, 6.31, 11.17], [4.46, 6.31, 13.4], [6.69, 11.05, 13.4], [4.46, 9.47, 13.4], [6.69, 9.47, 15.63], [4.46, 7.89, 15.63], [6.69, 6.31, 15.63], [4.46, 6.31, 17.86], [6.69, 11.05, 17.86], [4.46, 9.47, 17.86], [6.69, 9.47, 20.1], [4.46, 7.89, 20.1], [6.69, 6.31, 20.1], [4.47, 6.31, 22.33], [6.69, 11.05, 22.33], [4.49, 9.47, 22.32], [6.67, 9.53, 24.63], [4.47, 7.87, 24.56], [6.68, 6.36, 24.6], [4.36, 6.33, 26.88], [6.72, 10.52, 27.33], [4.34, 9.5, 26.76], [0.92, 6.47, 41.41], [0.79, 3.42, 39.81], [6.87, 5.42, 40.29], [3.73, 4.5, 38.34], [0.61, 6.71, 38.32], [6.71, 5.54, 36.6], [0.81, 3.42, 36.56], [0.77, 6.59, 34.94], [3.75, 4.49, 34.94], [0.93, 3.46, 33.15], [6.81, 5.56, 33.18], [3.88, 4.85, 31.58], [0.63, 6.68, 31.57], [6.88, 5.05, 29.74], [0.21, 2.1, 29.42], [1.75, 4.82, 29.24], [3.9, 10.68, 41.41], [3.76, 7.63, 39.81], [0.92, 9.63, 40.29], [6.71, 8.7, 38.34], [3.59, 10.92, 38.32], [0.76, 9.75, 36.6], [3.78, 7.63, 36.56], [3.75, 10.8, 34.94], [6.72, 8.7, 34.94], [3.7, 7.73, 33.33], [0.8, 9.74, 33.27], [6.58, 8.61, 31.6], [3.8, 10.81, 31.36], [0.44, 9.68, 29.89], [3.67, 7.6, 29.88], [6.64, 8.11, 28.48], [6.88, 2.27, 41.41], [6.74, 11.84, 39.81], [3.89, 1.22, 40.29], [0.76, 0.29, 38.34], [6.57, 2.5, 38.32], [3.74, 1.33, 36.6], [6.76, 11.84, 36.56], [6.72, 2.39, 34.94], [0.77, 0.28, 34.94], [6.7, 11.8, 33.15], [3.74, 1.18, 33.28], [0.88, 0.1, 31.74], [6.87, 2.34, 31.7], [4.0, 1.99, 30.07], [6.61, 12.01, 29.61], [2.28, 12.26, 28.92]], "largest_force_eV_per_A": 0.028}, "notes_on_the_results": {"warnings": ["The joined cell has rearranged, moving an atom of Pb in LaPb₃ by 2.3 Å, and another search could end elsewhere."]}, "run_times": ["structure search with the learned potential PET-MAD and D3 (168 atoms): 335 s on 16 vCPUs (AMD EPYC).", "r²SCAN+rVV10 potentials and edges of a bulk crystal in our DFT code (3 atoms): 7 s on 16 vCPUs (Intel Xeon).", "HSE06 band edges of a bulk crystal in our DFT code (3 atoms): 7 s on 16 vCPUs (AMD EPYC).", "r²SCAN+rVV10 relaxation of a slab in our DFT code, 7 runs (48 to 168 atoms): 63 to 1,107 s each on 16 vCPUs (AMD EPYC, Intel Xeon).", "r²SCAN+rVV10 single point of a slab in our DFT code, 3 runs (168 atoms): 566 to 810 s each on 60 vCPUs (Intel Xeon).", "r²SCAN+rVV10 single point of a slab in our DFT code, 4 runs (48 to 120 atoms): 98 to 175 s each on 16 vCPUs (AMD EPYC, Intel Xeon)."]}